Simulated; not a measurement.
{"film": "amorphous In–Sn–Zn oxide (In:Sn:Zn = 1:1:1)", "defect": "an oxygen vacancy", "series": "Oxygen vacancies in amorphous In–Sn–Zn oxide (In:Sn:Zn = 1:1:1), from site to site", "method": "Plane-wave PAW DFT in our DFT code, at the one k-point (¼, ¼, ¼) and at the film's own fixed lattice. r²SCAN found the structures, with the middle of a smooth cutoff at 330 eV in the searches and then at 540 eV. HSE06, DD-PBE0 and HISS are single points at those structures, at 510 eV. DD-PBE0 has 1/ε∞ = 0.256 of exact exchange, by the film's calculated ε∞, and HISS is a double range-separated hybrid. An even number of electrons was relaxed without spin, and then tested for a lower magnetic state in r²SCAN, but in the hybrids only at saddles with a narrow gap. \"HSE06, relaxed\" is no single point, but has each structure converged again in HSE06. At each charge DFT relaxed starting structures about the site, and for a full shell that stayed there a learned potential proposed more. The lowest form at the site was taken, which needn't be the lowest in the cell. Where hops were searched, it then settled, step by step, into any lower minimum that it reaches with its electrons kept, either over less than 0.2 eV or, if that minimum is no hop away, by a way no higher than its lowest hop. Values are for the settled form unless they say otherwise. A vacancy lies at that O site of the perfect film which is left over when all O are matched to those by the least movement, so it can move while trapped electrons stay on some of the same metals. An ionised one often settles at another site, and its main level then includes that move. Annealing, which wasn't done, would let an ionised one find lower sites and the glass close up further about it, and so raise its levels. Where no other start held two electrons, some moved metals or an O by 1 to 3 Å to make room for them, and how fast such a form arises is unknown. A hop moves an O or H by over 1.5 Å to another site, or changes what an H is bonded to. It keeps any trapped electrons at every minimum and saddle on its way, and in r²SCAN has a barrier back of at least 0.15 eV. Its barrier is r²SCAN's highest saddle over the start, with no zero-point energy or correction for images. Where it has several, those within 0.1 eV of that one were tested too, and some lower ones, as where its prefactor is large. Its rate adds the waiting time over any of them that lengthens the wait by a quarter or more in some method. An untested one may still be the slowest. A rate is along that one way, and counts no time in any minimum but the start. A hop's end may fall further. A single hop may be undone, so these aren't the activation energies of diffusion. Climbing-image nudged elastic bands (NEBs) ran towards the likeliest neighbouring minima. A saddle was sought at each hump, and any that converged was relaxed down both sides, until saddles, or NEBs with no hump, joined the two ends, or a few rounds had run. The lowest hops found are given, with each sort of end in turn. Rates are from harmonic transition-state theory with quantum modes and no thermal expansion, times Skodje and Truhlar's tunnelling factor for a parabolic barrier. A prefactor is one saddle's rate divided by exp(−barrier/kT), so it includes the zero-point energy, which the barrier leaves out. Every method's rate has r²SCAN's prefactor, in which any other mode within 15 cm⁻¹ of zero counts as 15. The modes are the whole cell's, at the lower cutoff. Structures and charges are r²SCAN's. A metal counts as bonded to O and to H within 2.65 and 2.45 Å for In, 2.6 and 2.35 Å for Sn and 2.5 and 2.25 Å for Zn. A bond to O is broken or made if it passes that by 0.15 Å on both sides. Coordinates are in Å from the O, the vacant site, the H or the middle of two H.", "film's_making": "The film is modelled by 6 cubic and periodic cells of 150 atoms, with no surface and no hydrogen of their own. They're fully oxidised (In at +3, Sn at +4, Zn at +2), so no cation dopes them, and they have no carriers. A learned potential cooled each from a melt, at 30 K/ps from 1,900 to 700 K, at no pressure. Its cations began mixed at random, and cells so small can't show whether they would separate. 1 more of this film's cells was dropped for beginning to crystallise. r²SCAN relaxed the cells to zero pressure, though a cube keeps a shear stress, mostly of 1 to 2 GPa, and aged them: it put a vacancy (neutral, and +2) or a proton at each O, or a hydride beside each metal atom, relaxed, undid that and relaxed again, and kept forms that were over 0.04 eV lower with no O–O or metal–metal bond. A wider search can still find lower ones. A sputtered or ALD film isn't made so, and its structure may differ.", "known_errors": "A random sample of defects was repeated, across some tens of amorphous oxides of In or Sn with various other cations. At the same structures, 55 r²SCAN barriers differed in VASP by 0.04 eV (root mean square; 5% of their mean). Against the RPA at the same structures, 227 barriers differed by 14% of their mean in r²SCAN, 8% in HSE06, 7% in DD-PBE0 and 18% in HISS (root mean squares). On average r²SCAN's were 7% lower, and HISS's 7% higher. The following tests are of the same methods in amorphous In–Ga–Zn oxides, and not in this film. At 34 sites r²SCAN's search was repeated with twice the effort and another seed. Of their 50 lowest barriers, 37 stayed within 0.05 eV. The rest moved by a median of 24%, and three several-fold, mostly as the defect began in another form. At the full cutoff and with opposite finite differences, 12 hops' r²SCAN prefactors moved by 0.08 of a decade (root mean square; 20%), but the harmonic approximation itself wasn't tested. Converged again in cells eight times as large, in r²SCAN at the lower cutoff, 61 barriers moved by 0.10 eV (root mean square; 12% of their mean), and most where the defect rearranges the film widely. Nine more had saddles whose filled level lay over r²SCAN's conduction edge or within 0.3 eV of it, and at least four of those ionised. Even with their electrons kept at the defect, the nine fell by 25% on average (17% in HSE06 at those structures), and two by over 75%. ", "lab_check": "Nothing that this method gives for defects in this film has been checked against measurements. Against six measured amorphous oxides with Sn or Mg, HSE06's gaps were on average 31% too narrow, and HISS's and DD-PBE0's 12 and 15% off (root mean squares). What follows is of the same method in oxides of In, Ga and Zn alone. We found no measured barrier or rate that is known to be this defect's, so these values are unchecked. Models of films' anneals and transistors' drift that were built on like calculations have missed their tests against measurements.", "cell": {"atoms": "In20 Sn20 Zn20 O90", "side_Å": 12.32, "film's_density_g/cm³": 6.49}, "site": "cell 4, site 90 (InSn2), an O that was chosen at random, apart from its cell's others", "charges": [{"charge": "+2", "start": {"vacant_O_site_in_the_perfect_film,_which_isn't_the_chosen_one": {"its_metals_(and_how_many_O_each_has)": "Zn at 1.86 Å (4 O), Sn at 2.03 Å (6 O), Sn at 2.08 Å (6 O)", "Bader_charge_e": -1.28, "electron's_potential_energy_over_the_mean_at_O_eV": 0.26}}, "search": "27 relaxations at neighbouring places, 52 NEBs and 59 saddles", "hops": [{"hop": "the vacancy moves", "saddles_on_the_way": 1, "film's_change": {"furthest_move": "O by 1.54 Å", "move_over_0.5_Å": "5 O, 2 Zn and 2 In", "bonds_broken": "5 In–O and 2 Zn–O", "bonds_made": "5 In–O, 1 Sn–O and 1 Zn–O"}, "saddle": {"its_unstable_mode_moves_most": "O", "moving_O's_metals": "Zn at 2.05 Å (5 O), In at 2.13 Å (6 O), In at 2.24 Å (6 O)", "atoms_within_3.5_Å_of_the_moving_O_xyz": "O 0.00 0.00 0.00; Zn -1.93 0.55 0.40; In 1.33 -0.72 -1.51; In 1.09 1.82 0.72; O -0.90 1.54 1.90; Sn -0.97 -2.41 0.25; O -0.16 -2.13 -1.54; O 2.53 -0.67 0.30; O -1.85 1.59 -1.48; O -2.70 -1.35 0.27; O 1.37 2.40 -1.36; O 0.23 -1.23 2.85; Sn 2.12 -1.51 2.06; In -0.10 1.88 -2.74; O 0.96 -3.03 1.05; O 0.37 -0.05 -3.42", "imaginary_wavenumber_cm⁻¹": 97}, "end": {"metals_about_the_emptied_site": "In2SnZn"}, "end_over_the_start_eV": {"r²SCAN": 0.25, "HSE06": 0.33, "DD-PBE0": 0.32, "HISS": 0.29}, "barrier_eV": {"r²SCAN": 0.79, "HSE06": 0.84, "DD-PBE0": 0.84, "HISS": 0.84, "HSE06, relaxed": 0.86}, "barrier's_range_across_methods": {"eV": 0.07, "percent_of_their_mean": 8}, "repeats": [{"method": "Exact exchange with RPA correlation in our DFT code, on r²SCAN's orbitals, with a screening cutoff of 200 eV and at the same k-point and structures. The program warns of so coarse a mesh, but in one InGaZnO₄ cell a 2×2×2 one moved a level and two barriers by under 0.01 eV (about 1% of a barrier).", "barrier_eV": 0.88}], "zero-point_change_eV": -0.02, "rates": {"100 °C": {"prefactor_THz": 21.0, "log10_of_the_rate_per_second": {"r²SCAN": 2.7, "HSE06": 2.0, "DD-PBE0": 2.0, "HISS": 2.0, "HSE06, relaxed": 1.7}, "range_in_decades": 0.9}, "250 °C": {"prefactor_THz": 22.0, "log10_of_the_rate_per_second": {"r²SCAN": 5.7, "HSE06": 5.3, "DD-PBE0": 5.3, "HISS": 5.3, "HSE06, relaxed": 5.1}, "range_in_decades": 0.7}, "400 °C": {"prefactor_THz": 22.0, "log10_of_the_rate_per_second": {"r²SCAN": 7.4, "HSE06": 7.1, "DD-PBE0": 7.1, "HISS": 7.1, "HSE06, relaxed": 6.9}, "range_in_decades": 0.5}}, "notes": ["At the end, relaxing in HSE06 led to another structure, with a move of 1.1 Å, so that has no value."]}, {"hop": "the vacancy moves", "saddles_on_the_way": 2, "at_the_highest": "a rearrangement on the way", "film's_change": {"furthest_move": "O by 1.79 Å", "move_over_0.5_Å": "14 O, 4 Zn, 2 In and 2 Sn", "bonds_broken": "6 In–O, 4 Sn–O and 4 Zn–O", "bonds_made": "8 In–O and 2 Sn–O"}, "saddle": {"its_unstable_mode_moves_most": "In", "moving_O's_metals": "Sn at 1.95 Å (5 O), In at 2.06 Å (4 O)", "atoms_within_3.5_Å_of_the_moving_O_xyz": "O 0.00 0.00 0.00; Sn 1.56 0.81 0.84; In -0.03 -2.04 0.22; O -2.57 -0.55 0.00; O 0.96 0.01 2.61; O 2.33 1.25 -0.93; In -2.43 1.57 0.27; O 1.03 2.65 1.39; O -0.88 -2.36 2.03; O 1.47 -2.67 -1.16; Zn -0.82 0.71 3.15; O 0.42 -0.62 -3.26; O -0.02 2.05 -2.78; Sn 1.70 1.09 -2.83", "imaginary_wavenumber_cm⁻¹": 46}, "end": {"metals_about_the_emptied_site": "InSn2"}, "end_over_the_start_eV": {"r²SCAN": 0.66, "HSE06": 0.6, "DD-PBE0": 0.59, "HISS": 0.33, "HSE06, relaxed": 0.63}, "barrier_eV": {"r²SCAN": 0.88, "HSE06": 0.83, "DD-PBE0": 0.82, "HISS": 0.65, "HSE06, relaxed": 0.83}, "barrier's_range_across_methods": {"eV": 0.24, "percent_of_their_mean": 30}, "zero-point_change_eV": 0.05, "other_saddles_that_slow_it": [{"over_r²SCAN's_highest_eV": {"r²SCAN": -0.11, "HSE06": -0.02, "DD-PBE0": -0.01, "HISS": 0.08}, "imaginary_wavenumber_cm⁻¹": 56, "zero-point_change_eV": 0.02, "prefactor_THz": {"100 °C": 2.6, "250 °C": 3.1, "400 °C": 3.3}}], "rates": {"100 °C": {"prefactor_THz": 0.38, "log10_of_the_rate_per_second": {"r²SCAN": -0.4, "HSE06": 0.4, "DD-PBE0": 0.5, "HISS": 2.4, "HSE06, relaxed": 0.3}, "range_in_decades": 2.8}, "250 °C": {"prefactor_THz": 0.51, "log10_of_the_rate_per_second": {"r²SCAN": 3.2, "HSE06": 3.7, "DD-PBE0": 3.8, "HISS": 5.2, "HSE06, relaxed": 3.6}, "range_in_decades": 2.0}, "400 °C": {"prefactor_THz": 0.58, "log10_of_the_rate_per_second": {"r²SCAN": 5.1, "HSE06": 5.5, "DD-PBE0": 5.6, "HISS": 6.7, "HSE06, relaxed": 5.5}, "range_in_decades": 1.6}}, "notes": ["Its rates count the other saddle given too, while the barrier and the prefactor beside them are those of r²SCAN's highest alone. A height over it is from single points at both saddles, as the search left them, with spin tested only at a narrow gap. Relaxed HSE06 takes HSE06's."]}, {"hop": "the vacancy moves", "saddles_on_the_way": 3, "at_the_highest": "a rearrangement on the way", "film's_change": {"furthest_move": "O by 2.21 Å", "move_over_0.5_Å": "11 O, 1 In, 1 Sn and 2 Zn", "bonds_broken": "4 In–O, 3 Sn–O and 4 Zn–O", "bonds_made": "5 In–O, 2 Sn–O and 2 Zn–O"}, "saddle": {"its_unstable_mode_moves_most": "Sn", "moving_O's_metals": "Sn at 2.18 Å (6 O), In at 2.19 Å (6 O), In at 2.49 Å (7 O)", "atoms_within_3.5_Å_of_the_moving_O_xyz": "O 0.00 0.00 0.00; Sn 0.11 0.68 -2.06; In 1.16 -0.28 1.83; In -0.02 2.39 0.70; O -0.71 -1.16 2.22; Sn -1.35 -2.15 0.61; O 1.41 1.99 -1.12; O -1.18 2.35 -1.19; O 0.31 1.53 2.59; O -1.74 0.08 -2.48; O 0.05 -2.99 -0.56; O 1.15 -0.84 -2.77; O -2.95 -1.01 0.42; O 2.77 1.14 1.37; O 3.11 -0.97 -0.52", "imaginary_wavenumber_cm⁻¹": 110}, "end": {"metals_about_the_emptied_site": "In3Zn"}, "end_over_the_start_eV": {"r²SCAN": 0.01, "HSE06": 0.09, "DD-PBE0": 0.09, "HISS": 0.1, "HSE06, relaxed": 0.12}, "barrier_eV": {"r²SCAN": 0.97, "HSE06": 0.95, "DD-PBE0": 0.95, "HISS": 0.86, "HSE06, relaxed": 0.96}, "barrier's_range_across_methods": {"eV": 0.11, "percent_of_their_mean": 11}, "zero-point_change_eV": 0.03, "rates": {"100 °C": {"prefactor_THz": 3.1, "log10_of_the_rate_per_second": {"r²SCAN": -0.6, "HSE06": -0.3, "DD-PBE0": -0.3, "HISS": 0.8, "HSE06, relaxed": -0.5}, "range_in_decades": 1.4}, "250 °C": {"prefactor_THz": 3.8, "log10_of_the_rate_per_second": {"r²SCAN": 3.3, "HSE06": 3.4, "DD-PBE0": 3.4, "HISS": 4.3, "HSE06, relaxed": 3.3}, "range_in_decades": 1.0}, "400 °C": {"prefactor_THz": 4.2, "log10_of_the_rate_per_second": {"r²SCAN": 5.4, "HSE06": 5.5, "DD-PBE0": 5.5, "HISS": 6.2, "HSE06, relaxed": 5.4}, "range_in_decades": 0.8}}}]}, {"charge": "0", "start": {"vacant_O_site_in_the_perfect_film": {"its_metals_(and_how_many_O_each_has)": "Sn at 2.06 Å (5 O), Sn at 2.09 Å (6 O), In at 2.12 Å (5 O)", "Bader_charge_e": -1.29, "electron's_potential_energy_over_the_mean_at_O_eV": -0.3}, "trapped_electrons": {"of_the_highest_filled_level": "In with 3 O has 21% (and gains 0.69 e), Sn with 5 O has 12% (and gains 0.44 e)", "closest_of_those_metals": "In–Sn at 2.87 Å, against 3.64 in the perfect film"}}, "search": "14 relaxations at neighbouring places, 16 NEBs and 21 saddles", "ionising": "It can give electrons to the conduction band. In r²SCAN the lowest such way found has its top 0.37 eV over the start. That is only an upper bound, and has no rate, since the band lies well over its true edge at this k-point. That way is lower than any hop that was found at this charge, so in r²SCAN it would probably ionise first.", "hops": [{"hop": "the vacancy moves", "saddles_on_the_way": 2, "film's_change": {"furthest_move": "O by 3.60 Å", "move_over_0.5_Å": "5 O and 1 Sn", "bonds_broken": "3 In–O, 1 Sn–O and 2 Zn–O", "bonds_made": "2 In–O, 3 Sn–O and 1 Zn–O"}, "saddle": {"its_unstable_mode_moves_most": "O", "moving_O's_metals": "In at 2.01 Å (3 O), Sn at 2.02 Å (6 O)", "atoms_within_3.5_Å_of_the_moving_O_xyz": "O 0.00 0.00 0.00; In -1.50 0.00 -1.34; Sn 0.40 1.97 0.26; O -0.11 1.32 2.25; O -1.61 2.30 -0.02; O 2.46 1.57 0.87; Zn -1.25 -0.41 2.82; O 1.79 -0.84 2.52; O 1.07 2.68 -1.58; O 3.09 -1.08 -0.59; O 0.47 -2.41 -2.28", "imaginary_wavenumber_cm⁻¹": 52}, "end": {"trapped_electrons": {"of_the_highest_filled_level": "In with 4 O has 29% (and gains 0.83 e), Zn with 3 O has 8% (and gains 0.15 e)", "closest_of_those_metals": "In–Zn at 3.22 Å, against 3.67 in the perfect film"}, "metals_about_the_emptied_site": "In3Zn"}, "end_over_the_start_eV": {"r²SCAN": 0.09, "HSE06": 0.12, "DD-PBE0": 0.13, "HISS": 0.28, "HSE06, relaxed": 0.11}, "barrier_eV": {"r²SCAN": 2.85, "HSE06": 2.95, "DD-PBE0": 2.97, "HISS": 3.27}, "barrier's_range_across_methods": {"eV": 0.41, "percent_of_their_mean": 14}, "repeats": [{"method": "Exact exchange with RPA correlation in our DFT code, on r²SCAN's orbitals, with a screening cutoff of 200 eV and at the same k-point and structures. The program warns of so coarse a mesh, but in one InGaZnO₄ cell a 2×2×2 one moved a level and two barriers by under 0.01 eV (about 1% of a barrier).", "barrier_eV": 2.92}], "zero-point_change_eV": -0.06, "rates": {"100 °C": {"prefactor_THz": 280.0, "log10_of_the_rate_per_second": {"HSE06": -25.4, "DD-PBE0": -25.7, "HISS": -29.7}, "range_in_decades": 4.2}, "250 °C": {"prefactor_THz": 220.0, "log10_of_the_rate_per_second": {"HSE06": -14.1, "DD-PBE0": -14.3, "HISS": -17.1}, "range_in_decades": 3.0}, "400 °C": {"prefactor_THz": 200.0, "log10_of_the_rate_per_second": {"HSE06": -7.8, "DD-PBE0": -7.9, "HISS": -10.1}, "range_in_decades": 2.4}}, "notes": ["At the saddle, in r²SCAN and relaxed HSE06, the highest filled level lies over the conduction edge or within 0.3 eV of it, so in a larger cell the band may take its electrons.", "At the saddle, relaxing in HSE06 led to another structure, with a move of 0.5 Å, so that has no value."]}], "notes": ["The search went on past any minimum in which its electrons stayed on the same two metals, or in the same lone pair of a Sn, Sb or Ge, and counted that as its own site."]}], "note_on_the_runs": "A run of rough relaxations has up to four, with the time of all and the steps of the longest.", "run_times": ["rough r²SCAN relaxations of a search, in our DFT code, 15 runs (149 atoms): 130 to 2,048 s each on 4 vCPUs (AMD EPYC, Intel Xeon).", "rough r²SCAN bands, with their saddles and descents, in our DFT code, 68 runs (149 atoms): 134 to 7,669 s each on 4 vCPUs (AMD EPYC, Intel Xeon).", "r²SCAN saddle search and single point, in our DFT code, 5 runs (149 atoms): 192 to 602 s each on 8 vCPUs (AMD EPYC, Intel Xeon).", "single points in HSE06, DD-PBE0, HISS, with the search for lower states, in our DFT code, 6 runs (149 atoms): 38 to 52 s each on one H100.", "HSE06 saddle search and single point, in our DFT code, 2 runs (149 atoms): 35 to 37 s each on one H100.", "r²SCAN relaxation and single point, in our DFT code, 4 runs (149 atoms): 143 to 441 s each on 8 vCPUs (AMD EPYC, Intel Xeon).", "HSE06 relaxation and single point, in our DFT code, 3 runs (149 atoms): 26 to 38 s each on one H100.", "the whole cell's rough r²SCAN force constants, by finite differences, in our DFT code, 4 runs (149 atoms): 2,682 to 7,029 s each on 16 vCPUs (AMD EPYC, Intel Xeon).", "HSE06 relaxation and single point, in our DFT code (149 atoms): 404 s on 16 vCPUs (AMD EPYC).", "single points in HSE06, DD-PBE0, HISS, with the search for lower states, in our DFT code (149 atoms): 1,121 s on 16 vCPUs (Intel Xeon).", "HSE06 saddle search and single point, in our DFT code, 2 runs (149 atoms): 616 to 985 s each on 16 vCPUs (AMD EPYC).", "single point with r²SCAN, then the RPA, in our DFT code, 4 runs (149 atoms): 70 to 73 s each on one H100.", "single points in HSE06, DD-PBE0, HISS, with the search for lower states, in our DFT code (149 atoms): 1,277 s on 32 vCPUs (AMD EPYC).", "the whole cell's rough r²SCAN force constants, by finite differences, in our DFT code, 4 runs (149 atoms): 130 to 169 s each on one H100.", "single points in r²SCAN, HSE06, DD-PBE0, HISS, with the search for lower states, in our DFT code, 4 runs (149 atoms): 41 to 50 s each on one H100."]}